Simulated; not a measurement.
{"formula": "Zn3GaCr8S16", "space_group": "R3m", "property": "phonon spectrum", "method": {"name": "harmonic phonons by finite displacements in r²SCAN", "program": "The DFT code for the forces and phonopy 4.13 for the interpolation, with our own scripts for the force constants and sums", "known_error": "In our tests on crystals that r²SCAN makes magnetic metals, the highest optical frequency at Γ, without any longitudinal shift, was typically 4% from the measured one and at worst 19% (12 crystals), but it gave a stable ferromagnet (hcp Co) a large imaginary mode in two programs."}, "notes": ["The force constants are from frozen waves at 4 distinct wavevectors, on a superlattice that is at least 14 Å across.", "The electrons are smeared by 0.15 eV, which weakens any anomaly that comes from the Fermi surface.", "The sums over the modes are given whether or not the crystal survives to each temperature, and leave out anharmonicity, thermal expansion, the electrons' part and the spins' part.", "But for a few atoms, the crystal's cell is nearly 2 copies of a smaller one.", "The smaller cell's bands and phonon branches are folded into this one's zone, so a gap may be direct, or a state or mode lie at Γ, only by that folding.", "The k-points can move a metal's low modes far: in our tests a denser mesh raised one by half in one metal, and made a large imaginary one real in another.", "An instability that the Fermi surface causes between the calculated wavevectors could be missed, as could a weak one to a uniform strain.", "The Debye temperature is that of a Debye spectrum with the same mean frequency, and can lie far from the usual one, which rests on the sound waves.", "The dispersion's lines are in the reciprocal axes of the conventional cell, and run from Γ up to the wave that doubles the primitive cell. A point with * is interpolated, which is least sure for the lowest branches, and can make a real mode imaginary.", "Wavevectors q are in the reciprocal axes of the conventional cell.", "The remaining notes are on the crystal's structure and ground state.", "Without a U, r²SCAN can turn an insulating sulfide or selenide with moments into a metal, as r²SCAN did GaV₄S₈ in our tests, though most such metals had no gap in HSE06 either.", "r²SCAN can give a metal moments that are too large, or that the real one lacks, and can choose the wrong order."], "values": {"has_imaginary_modes": false, "highest_frequency_cm-1": 391, "optical_frequencies_at_gamma_cm-1": [78, 78, 96, 96, 125, 126, 126, 126, 126, 128, 130, 130, 130, 133, 143, 143, 143, 144, 173, 180, 180, 181, 190, 190, 202, 202, 229, 229, 240, 240, 240, 248, 248, 249, 252, 252, 257, 257, 258, 264, 281, 281, 285, 285, 287, 288, 288, 292, 293, 298, 298, 305, 305, 305, 309, 309, 310, 310, 318, 325, 327, 327, 330, 330, 330, 337, 338, 338, 343, 343, 345, 356, 356, 359, 360, 371, 372, 372, 376, 381, 391], "frequencies_at_zone_boundary_cm-1": {"q = (0, 0, 3/2)": [45, 45, 46, 46, 89, 90, 116, 116, 117, 117, 126, 126, 128, 128, 128, 129, 136, 137, 140, 144, 156, 156, 159, 159, 197, 197, 203, 203, 230, 230, 230, 234, 235, 235, 245, 250, 251, 251, 252, 252, 262, 262, 264, 269, 269, 277, 285, 285, 291, 291, 297, 301, 301, 302, 305, 305, 306, 307, 307, 307, 309, 309, 328, 328, 328, 329, 329, 333, 338, 339, 339, 342, 342, 347, 350, 361, 361, 363, 367, 367, 369, 376, 383, 390], "q = (0, 1/2, 1)": [78, 78, 94, 94, 96, 97, 112, 112, 126, 127, 128, 129, 129, 131, 133, 134, 144, 170, 173, 174, 175, 179, 179, 179, 180, 181, 181, 188, 190, 195, 197, 224, 226, 229, 229, 253, 255, 255, 256, 258, 264, 280, 281, 284, 284, 286, 286, 286, 288, 290, 291, 293, 296, 298, 303, 304, 304, 304, 309, 310, 312, 323, 326, 328, 328, 329, 336, 337, 339, 340, 341, 344, 344, 356, 356, 356, 358, 360, 360, 363, 364, 366, 374, 389], "q = (1/2, 0, 1/2)": [84, 85, 89, 91, 107, 109, 109, 111, 126, 127, 127, 128, 131, 131, 134, 137, 146, 149, 153, 154, 171, 174, 177, 178, 186, 190, 192, 192, 199, 203, 214, 217, 224, 226, 240, 243, 253, 256, 257, 260, 265, 270, 274, 277, 282, 285, 287, 289, 290, 292, 295, 297, 299, 299, 301, 302, 303, 307, 307, 308, 313, 327, 328, 328, 328, 329, 332, 337, 339, 341, 343, 343, 346, 351, 354, 356, 358, 359, 359, 361, 366, 373, 376, 384]}, "dispersion_cm-1": {"(ζ, 0, 0)": {"ζ = 0": [0, 0, 0, 78, 78, 96, 96, 125, 126, 126, 126, 126, 128, 130, 130, 130, 133, 143, 143, 143, 144, 173, 180, 180, 181, 190, 190, 202, 202, 229, 229, 240, 240, 240, 248, 248, 249, 252, 252, 257, 257, 258, 264, 281, 281, 285, 285, 287, 288, 288, 292, 293, 299, 299, 305, 305, 305, 309, 309, 310, 310, 318, 325, 327, 327, 330, 330, 330, 337, 337, 337, 343, 343, 345, 356, 356, 359, 360, 371, 372, 372, 376, 381, 391], "ζ = 3/4*": [59, 59, 72, 84, 96, 104, 117, 122, 122, 124, 125, 126, 127, 129, 130, 134, 137, 142, 146, 153, 154, 155, 158, 180, 186, 194, 203, 203, 214, 219, 222, 225, 226, 233, 247, 248, 253, 255, 256, 256, 261, 263, 264, 268, 276, 281, 285, 290, 291, 295, 296, 298, 300, 303, 303, 303, 305, 307, 307, 308, 312, 317, 327, 327, 329, 330, 332, 335, 338, 339, 340, 345, 345, 349, 353, 355, 358, 363, 366, 367, 369, 372, 379, 386], "ζ = 3/2": [78, 78, 94, 94, 96, 97, 112, 112, 126, 127, 128, 129, 129, 131, 133, 134, 144, 170, 173, 174, 175, 179, 179, 179, 180, 181, 181, 188, 190, 195, 197, 224, 226, 229, 229, 253, 255, 255, 256, 258, 264, 280, 281, 284, 284, 286, 286, 286, 288, 290, 291, 293, 296, 298, 303, 304, 304, 304, 309, 310, 312, 323, 326, 328, 328, 329, 336, 337, 339, 340, 341, 344, 344, 356, 356, 356, 358, 360, 360, 363, 364, 366, 374, 389]}, "(ζ, ζ, 0)": {"ζ = 0": [0, 0, 0, 78, 78, 96, 96, 125, 126, 126, 126, 126, 128, 130, 130, 130, 133, 143, 143, 143, 144, 173, 180, 180, 181, 190, 190, 202, 202, 229, 229, 240, 240, 240, 248, 248, 249, 252, 252, 257, 257, 258, 264, 281, 281, 285, 285, 287, 288, 288, 292, 293, 299, 299, 305, 305, 305, 309, 309, 310, 310, 318, 325, 327, 327, 330, 330, 330, 337, 337, 337, 343, 343, 345, 356, 356, 359, 360, 371, 372, 372, 376, 381, 391], "ζ = 1/3*": [93, 94, 98, 102, 104, 104, 107, 111, 125, 126, 127, 128, 129, 131, 134, 135, 150, 153, 164, 165, 167, 169, 174, 178, 183, 186, 193, 200, 200, 202, 209, 212, 218, 223, 236, 240, 255, 256, 260, 261, 267, 269, 275, 279, 281, 285, 289, 291, 292, 294, 294, 296, 297, 298, 300, 302, 304, 306, 308, 309, 312, 326, 327, 328, 331, 332, 332, 337, 340, 343, 345, 346, 346, 348, 351, 352, 355, 359, 361, 364, 366, 369, 377, 382], "ζ = 1/2": [78, 78, 94, 94, 96, 97, 112, 112, 126, 127, 128, 129, 129, 131, 133, 134, 144, 170, 173, 174, 175, 179, 179, 179, 180, 181, 181, 188, 190, 195, 197, 224, 226, 229, 229, 253, 255, 255, 256, 258, 264, 280, 281, 284, 284, 286, 286, 286, 288, 290, 291, 293, 296, 298, 303, 304, 304, 304, 309, 310, 312, 323, 326, 328, 328, 329, 336, 337, 339, 340, 341, 344, 344, 356, 356, 356, 358, 360, 360, 363, 364, 366, 374, 389]}, "(0, 0, ζ)": {"ζ = 0": [0, 0, 0, 78, 78, 96, 96, 125, 126, 126, 126, 126, 128, 130, 130, 130, 133, 143, 143, 143, 144, 173, 180, 180, 181, 190, 190, 202, 202, 229, 229, 240, 240, 240, 248, 248, 249, 252, 252, 257, 257, 258, 264, 281, 281, 285, 285, 287, 288, 288, 292, 293, 299, 299, 305, 305, 305, 309, 309, 310, 310, 318, 325, 327, 327, 330, 330, 330, 337, 337, 337, 343, 343, 345, 356, 356, 359, 360, 371, 372, 372, 376, 381, 391], "ζ = 3/4*": [23, 23, 46, 66, 66, 105, 105, 123, 124, 124, 126, 126, 127, 129, 129, 130, 134, 135, 142, 147, 147, 151, 170, 170, 195, 195, 202, 202, 208, 229, 229, 237, 237, 242, 245, 249, 249, 253, 253, 255, 258, 258, 264, 275, 275, 281, 285, 285, 291, 291, 295, 299, 299, 299, 304, 305, 305, 308, 308, 310, 310, 314, 327, 328, 328, 330, 330, 332, 338, 338, 338, 343, 343, 345, 355, 358, 358, 361, 370, 370, 370, 376, 382, 391], "ζ = 3/2": [45, 45, 46, 46, 89, 90, 116, 116, 117, 117, 126, 126, 128, 128, 128, 129, 136, 137, 140, 144, 156, 156, 159, 159, 197, 197, 203, 203, 230, 230, 230, 234, 235, 235, 245, 250, 251, 251, 252, 252, 262, 262, 264, 269, 269, 277, 285, 285, 291, 291, 297, 301, 301, 302, 305, 305, 306, 307, 307, 307, 309, 309, 328, 328, 328, 329, 329, 333, 338, 339, 339, 342, 342, 347, 350, 361, 361, 363, 367, 367, 369, 376, 383, 390]}}, "density_of_states": {"bin_width_cm-1": 20, "percent_of_modes": [0, 0, 1, 1, 3, 5, 10, 4, 5, 5, 3, 5, 7, 5, 10, 9, 10, 10, 6, 1]}, "mean_frequency_cm-1": 247, "mean_frequency_by_element_cm-1": {"Zn": 149, "Ga": 171, "Cr": 237, "S": 276}, "debye_temperature_of_the_mean_frequency_K": 475, "widest_gap_cm-1": 0, "zero_point_energy_meV_per_atom": 46.0, "vibrational_free_energy_meV_per_atom": {"50 K": 46, "100 K": 44, "200 K": 33, "298 K": 12, "600 K": -92, "1000 K": -288}, "vibrational_entropy_J_per_K_mol_atoms": {"50 K": 1.3, "100 K": 5.7, "200 K": 16.1, "298 K": 24.3, "600 K": 40.5, "1000 K": 53.0}, "isochoric_heat_capacity_J_per_K_mol_atoms": {"50 K": 3.2, "100 K": 10.4, "200 K": 19.0, "298 K": 21.9, "600 K": 24.1, "1000 K": 24.6}, "isochoric_specific_heat_at_298_K_J_per_g_K": 0.514, "mean_on_site_force_constant_N_per_m": {"Zn": 102, "Ga": 145, "Cr": 195, "S": 155}, "rms_displacement_along_one_axis_at_298_K_Å": {"Zn": 0.089, "Ga": 0.08, "Cr": 0.073, "S": 0.077}, "rms_displacement_along_one_axis_at_0_K_Å": {"Zn": 0.045, "Ga": 0.041, "Cr": 0.041, "S": 0.047}, "rms_displacement_by_axis_at_298_K_Å": {"Zn": {"c": 0.089, "perpendicular to c": 0.088}, "Ga": {"c": 0.081, "perpendicular to c": 0.08}, "Cr": {"c": 0.073, "perpendicular to c": 0.073}, "S": {"c": 0.077, "perpendicular to c": 0.077}}}, "structure": {"cell": {"a": 7.074, "c": 34.644}, "sites": [["Zn", "3a", 0, 0, 0], ["Zn", "3a", 0, 0, 0.125], ["Zn", "3a", 0, 0, 0.4999], ["Ga", "3a", 0, 0, 0.6248], ["Cr", "3a", 0, 0, 0.3135], ["Cr", "3a", 0, 0, 0.8121], ["Cr", "9b", 0.1654, 0.8346, 0.8954], ["Cr", "9b", 0.1659, 0.8341, 0.3959], ["S", "3a", 0, 0, 0.1924], ["S", "3a", 0, 0, 0.4327], ["S", "3a", 0, 0, 0.6917], ["S", "3a", 0, 0, 0.9327], ["S", "9b", 0.154, 0.846, 0.769], ["S", "9b", 0.1544, 0.8456, 0.2695], ["S", "9b", 0.1791, 0.8209, 0.0225], ["S", "9b", 0.1793, 0.8207, 0.5222]], "relaxed_in": "r²SCAN", "starting_structure": "a guess, made by putting other elements into another crystal's structure, and relaxing or resizing it with learned potentials"}, "ground_state": {"method": "r²SCAN", "program": "dft", "energy_above_hull_meV_per_atom": 8, "magnetic_order": "ferromagnetic"}, "notes_on_the_results": {"notes": ["The zone's boundary is listed only where a wave doubles the cell. The softest mode there has 42% of its kinetic energy on S, 35% on Cr and 21% on Zn, and moves the atoms mostly perpendicular to c.", "The spectrum has no gap wider than 6 cm⁻¹.", "The forces are those of its calculated ferromagnetic order at 0 K.", "The remaining notes are on the crystal's structure and ground state.", "The ground state's Fermi level lies about 1.0 eV above a gap of about 0.6 eV, with 1 electron between them for every 28 atoms."]}, "run_times": {"this_property": ["r²SCAN single point, 167 runs (spin-polarised): from 62 s (28 atoms, 128 k-points) to 13 min (56 atoms, 64 k-points) on 16 vCPUs, summing to 16 h.", "phonopy, phonon spectrum and thermal properties from given force constants (28 atoms): 3 s on 4 vCPUs (AMD EPYC).", "phonopy, phonon density of states from given force constants (28 atoms): 2 s on 4 vCPUs (AMD EPYC).", "phonopy, phonon dispersion from given force constants (28 atoms): 2 s on 4 vCPUs (AMD EPYC).", "Together these used 255 vCPU-hours."]}}